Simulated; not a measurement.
{"property": "nucleation of a metal on a surface: a small cluster, flat against heaped", "metal": "Ta", "atoms": 5, "substrate": "bare RuAl(110)", "series": ["Ta clusters on bare RuAl(110), by the number of atoms", "Clusters of 5 atoms on bare RuAl(110), by the metal", "Clusters of 5 Ta atoms, by the substrate"], "slab": "The slab was cut from the bulk crystal, with 4 atomic layers. The lowest 2 are held at the bulk's places. Its cell has 64 atoms. In r²SCAN+rVV10 this slab is slightly lower with weak magnetic moments, which may be an artefact of the functional.", "method": "Plane-wave PAW DFT, with a dipole correction, a 3×3 k-mesh and 0.15 eV of Gaussian smearing, from which the energies are extrapolated to none. PBEsol (cutoff 420 eV) chose the structures. r²SCAN+rVV10 (450 eV) and RPBE (420 eV) relaxed those again wherever they give a value, with no wider search. All are on r²SCAN+rVV10's lattice. In the DFT code each final energy had a search for lower electronic states with collinear spins, which doesn't try every magnetic order. There is no spin–orbit, zero-point or thermal term, and no vibrations were calculated. The free atom is in each method's lowest state, which needn't be the real atom's.", "search": "The learned potentials PET-MAD-S v1.6.0 and PET-OMat-S v1.0.0 (with D3) and a third one relaxed 470 random, grown and altered starts, and any that split or came within 4.3 Å of its periodic image was dropped. PBEsol at 420 eV on a 2×2 k-mesh shifted off Γ began to relax 21 of their low structures, and went on with 3, of which 2 had the full settings. A potential also chose some of the relaxations' steps, but every structure here ends on DFT's own forces (at most 0.06 eV/Å, or 0.08 in the other relaxed methods).", "definitions": "A cluster is heaped if an atom sits on top of others, or stands over 1.2 Å above one and clearly further from the slab, so an upright one counts. Any other is called flat, and can be tilted, puckered or even three-dimensional. Either may be a saddle. One under which a bond of the slab has parted counts apart, as reacted. Reactions, alloying and defects weren't searched for. But for their difference, the energies are of the lower of flat and heaped, and a positive binding is a gain.", "known_errors": "This method missed our own marks against measurements. In r²SCAN+rVV10, dimers' binding on metals had a median error of 47% (0.09 eV; always guessing the measured median gives 34%), too strong in 6 of 14, with the right sign in 10 of 11 changes over 0.1 eV. Lone atoms' binding, nearly all on metals, had a median error of 26% (0.53 eV; always guessing the measured median gives 15%), too strong in 21 of 26, with the right sign in 48 of 62 changes over 0.1 eV. Whether the flat cluster of six is the lower gave the observed wetting in 50 of 59 pairs, and wrongly said 'wets' in 9 and 'does not wet' in 0, while guessing that metals alone are wetted gets 50. No nitride, silica or passivated face was among these. A search of twice the effort from another seed, on 25 random pairs of this sort, ended over 0.1 eV lower for 8 of 129 structures and as much higher for 1 (by at most 1.2 eV, or 11% of that one's binding against free atoms). It found 6 forms that the first hadn't, and missed 3. With a denser mesh (and a metal one layer thicker) or a wider sheet, the binding per atom of 12 clusters of four against free atoms moved by at most 0.09 eV (2%). Heaped less flat moved by at most 0.11 eV (10% of its mean size), but for one case whose new search missed the lowest heap, by 2.0 eV.", "doubts": ["Some of these results are doubtful; see the notes after them."], "energies_eV": {"heaped less flat, for the whole cluster (positive if flat is lower)": {"PBEsol": 0.58, "r²SCAN+rVV10": 0.78, "RPBE": 0.2}, "binding per atom, against lone adatoms": {"PBEsol": -0.04, "r²SCAN+rVV10": 0.03, "RPBE": 0.0}, "binding of the last atom, against a lone adatom": {"PBEsol": 0.25, "r²SCAN+rVV10": 0.33, "RPBE": 0.18}, "energy per atom over the bulk metal": {"PBEsol": 0.71, "r²SCAN+rVV10": 0.73, "RPBE": 0.76}, "binding per atom, against free atoms": {"PBEsol": 8.22, "r²SCAN+rVV10": 7.57, "RPBE": 6.72}, "binding against two clusters, of 3 and 2 atoms": {"PBEsol": 0.85, "r²SCAN+rVV10": 0.94, "RPBE": 0.9}}, "agreement_on_the_sign": {"heaped less flat, for the whole cluster (positive if flat is lower)": "all 3 methods agree", "binding per atom, against lone adatoms": "too close to tell, as a value is within 0.04 eV of zero"}, "structures_in_PBEsol": {"surface_cell_ang": [[11.91, 0.0], [-5.95, 8.42]], "flat": {"shape": "planar", "raised_atoms": 0, "distances_between_neighbours_ang": [2.6, 2.6, 2.63, 2.63, 3.45, 3.45], "each_atom's_nearest_in_the_slab_ang": ["Ru 2.34, Ru 2.51", "Al 2.80, Al 2.85, Ru 3.04, Ru 3.04", "Ru 2.34, Ru 2.47", "Ru 2.34, Ru 2.51", "Ru 2.34, Ru 2.47"], "heights_over_the_clean_slab's_highest_atom_but_H_ang": [1.92, 2.29, 1.9, 1.92, 1.9], "largest_move_of_a_slab_atom_but_H_ang": 0.16, "bader_charge_e": 1.18, "atoms'_Hirshfeld_moments_muB": [0.1, 0.3, 0.1, 0.1, 0.1], "moment_of_the_cell_muB": 0.8, "work_function_eV": 3.68, "binding_within_the_cluster_lifted_off_and_frozen_eV": 16.03, "binding_of_that_frozen_cluster_to_the_slab_eV": 25.06, "distance_to_its_periodic_image_ang": 5.2, "atoms_from_its_middle_ang": ["Ta -1.73 -1.87 -0.07", "Ta 0.03 0.00 0.31", "Ta 1.71 -1.99 -0.08", "Ta -1.73 1.87 -0.07", "Ta 1.71 1.99 -0.08"], "nearest_slab_atoms_ang": ["Ru -3.02 2.12 -2.00", "Ru -3.02 -2.12 -2.00", "Ru 3.04 2.13 -2.00", "Ru 3.04 -2.13 -2.00", "Ru 0.00 -2.13 -1.86", "Ru 0.00 2.13 -1.86", "Al -1.53 0.00 -2.07", "Al 1.58 0.00 -2.03", "Al 1.46 -4.26 -1.96", "Al 1.46 4.26 -1.96", "Al -1.45 4.25 -1.94", "Al -1.45 -4.25 -1.94"]}, "heaped": {"shape": "three-dimensional", "raised_atoms": 1, "distances_between_neighbours_ang": [2.67, 2.67, 2.67, 2.67, 2.84, 2.84, 2.95, 2.95], "each_atom's_nearest_in_the_slab_ang": ["Ru 2.48, Ru 2.53, Al 2.61", "Ru 2.48, Ru 2.53, Al 2.61", "Ru 2.48, Ru 2.53, Al 2.61", "Ru 2.48, Ru 2.53, Al 2.61", "Ru 4.17"], "heights_over_the_clean_slab's_highest_atom_but_H_ang": [1.95, 1.95, 1.95, 1.95, 3.67], "largest_move_of_a_slab_atom_but_H_ang": 0.24, "bader_charge_e": 1.05, "atoms'_Hirshfeld_moments_muB": [0.0, 0.0, 0.0, 0.0, 0.0], "moment_of_the_cell_muB": 0.0, "work_function_eV": 3.72, "binding_within_the_cluster_lifted_off_and_frozen_eV": 22.42, "binding_of_that_frozen_cluster_to_the_slab_eV": 18.08, "distance_to_its_periodic_image_ang": 6.3, "atoms_from_its_middle_ang": ["Ta 1.47 -1.42 -0.34", "Ta -1.47 -1.42 -0.34", "Ta -1.47 1.42 -0.34", "Ta 1.47 1.42 -0.34", "Ta 0.00 0.00 1.38"], "nearest_slab_atoms_ang": ["Ru 0.00 2.13 -2.21", "Ru 0.00 -2.13 -2.21", "Ru 2.99 -2.12 -2.25", "Ru -2.99 2.12 -2.25", "Ru -2.99 -2.12 -2.25", "Ru 2.99 2.12 -2.25", "Al -1.51 0.00 -2.54", "Al 1.51 0.00 -2.54", "Al 1.48 -4.24 -2.21", "Al -1.48 4.24 -2.21", "Al -1.48 -4.24 -2.21", "Al 1.48 4.24 -2.21"]}}, "lone_adatom": {"binding_against_the_free_atom_eV": {"PBEsol": 8.25, "r²SCAN+rVV10": 7.54, "RPBE": 6.72}, "in_PBEsol": {"each_atom's_nearest_in_the_slab_ang": ["Ru 2.29, Ru 2.29"], "heights_over_the_clean_slab's_highest_atom_but_H_ang": [1.73], "largest_move_of_a_slab_atom_but_H_ang": 0.1, "bader_charge_e": 0.29, "atoms'_Hirshfeld_moments_muB": [0.0], "moment_of_the_cell_muB": 0.0, "work_function_eV": 4.07}}, "free_atom's_unpaired_electrons": {"PBEsol": 3.0, "r²SCAN+rVV10": 3.0, "RPBE": 3.0}, "bulk_metal_cohesive_energy_eV": {"PBEsol": 8.93, "r²SCAN+rVV10": 8.31, "RPBE": 7.48}, "clean_slab_in_PBEsol": {"work_function_eV": 4.78}, "other_runs": "Those of the lone adatom, the clean slab and the other references are in this pair's record of two atoms, and each smaller cluster's in its own.", "notes_on_the_results": {"doubts": ["The program questioned the state or energy of the clean slab in r²SCAN+rVV10 (lower_energy_magnetic_state).", "The clean slab is magnetic in r²SCAN+rVV10, which may be an artefact, and the energies there include whatever of that magnetism the metal quenches."]}, "run_times": ["relaxations with a learned potential, and not DFT, 5 runs (69 atoms): 1 to 22 s each on one shared H100.", "search for a cluster's structures on the learned potential PET-MAD-S v1.6.0 (69 atoms): 227 s on 8 vCPUs (Intel Xeon).", "search for a cluster's structures on the learned potential PET-OMat-S v1.0.0 (69 atoms): 244 s on 8 vCPUs (Intel Xeon).", "PBEsol points of a first look at a cluster, in the DFT code, 11 runs (69 atoms): 9 to 16 s each on one H100.", "PBEsol points of a first look at a cluster (first steps chosen on PET-MAD-S v1.6.0, corrected to them), in the DFT code, 4 runs (69 atoms): 18 to 21 s each on one H100.", "PBEsol points of a first look at a cluster (first steps chosen on PET-OMat-S v1.0.0, corrected to them), in the DFT code, 6 runs (69 atoms): 15 to 19 s each on one H100.", "PBEsol points that relax a cluster, with the search for lower states (first steps chosen on PET-MAD-S v1.6.0, corrected to them), in the DFT code (69 atoms): 54 s on one H100.", "PBEsol points that relax a cluster, with the search for lower states (first steps chosen on PET-OMat-S v1.0.0, corrected to them), in the DFT code (69 atoms): 26 s on one H100.", "r²SCAN+rVV10 points that relax a cluster, with the search for lower states (first steps chosen on PET-MAD-S v1.6.0, corrected to them), in the DFT code (69 atoms): 62 s on one H100.", "RPBE points that relax a cluster, with the search for lower states (first steps chosen on PET-MAD-S v1.6.0, corrected to them), in the DFT code (69 atoms): 49 s on one H100.", "PBEsol single points of a cluster lifted off its slab, with the search for lower states, in the DFT code, 2 runs (5 atoms): 10 to 28 s each on one H100.", "r²SCAN+rVV10 points that relax a cluster, with the search for lower states (first steps chosen on PET-OMat-S v1.0.0, corrected to them), in the DFT code (69 atoms): 59 s on one H100.", "RPBE points that relax a cluster, with the search for lower states (first steps chosen on PET-OMat-S v1.0.0, corrected to them), in the DFT code (69 atoms): 27 s on one H100."]}